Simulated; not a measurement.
{"material": "P6₃/mmc Hf(10-10) on Pca2₁ ZrO₂(100)", "family": "metals on semiconductors and insulators", "design": {"substrate": "ZrO2 Pca2_1", "film": "Hf", "fit": 1}, "method": "One abrupt interface between two stoichiometric slabs in vacuum, at 0 K, with the film strained to the substrate. Indices are on the axes of each space group's standard setting. Each crystal was relaxed beforehand in r²SCAN+rVV10 in VASP. The learned potential PET-MAD ranked its faces and endings, and with D3 chose the arrangement, and but for magnetic metals and some other magnets set the film's thinning and inner displacements and each slab's far face, which DFT holds as they are. r²SCAN+rVV10 in our DFT code (PAW, 480 eV, dipole correction) relaxed up to 6 Å on each side of the interface, and the same atoms of each slab alone, for up to three pairs of endings. The values are those of the pair with the highest work of separation less the cost of its two cuts, which is the potential's less what the bare slabs gain in DFT. Band edges are those of the unstrained bulk crystals in HSE06, plus any spin–orbit shift from r²SCAN in VASP, lined up by the atoms' potentials in each slab's middle, and followed to the interface along any field there.", "check_against_measurements": {"summary": "The barriers were compared with published measurements on 249 pairs, whatever face was measured and with a pair's two barriers related by its measured gap, and were 0.45 eV off for electrons and 0.53 for holes (root mean square), with the largest misses on wide gaps. Their differences between two substrates under one metal beat predicting none, though for electrons only narrowly without the gaps of over 5 eV, but those between two metals on one substrate didn't: they were 0.44 eV off against 0.38, though 70% of those measured at 0.2 eV or more had the right sign. The works were compared with those of 62 pairs, mostly from liquid drops on ceramics or glass and then raised by 28% (the median by which the solid metals' calculated surface energies exceed their liquids' measured surface tensions), and were 0.76 J/m² too high on average, most of all on nitrides, SiC and diamond, and their differences were worse than predicting none (1.04 against 0.54 J/m²). The dipole is unchecked. Where two metals' barriers were calculated to differ by 0.65 eV or more, the measured difference was typically a third of that, so a ranking of metals is the calculation's, and may not hold in real contacts. The 25 electron barriers that were calculated at 0.6 eV or less, with 1.5 eV or more for holes, were 0.5 eV too low on average. About a fifth of the library was added after this comparison: most of its magnets, ordered alloys and semimetals, every crystal of over 24 atoms, and those with Pr, Nd or a noble gas. Eleven electron barriers with those metals, seven of them Cr's, were then 0.77 eV off, or 0.43 without Cr on BN, which was 2.2 eV too low. Three more were stopped unfinished.", "properties": {"electron barrier": {"bar": "missed, with an error in a change of substrate of 0.63 eV, against a bar of 0.40 and 1.31 for predicting no change", "least_change_taken_as_resolved": "0.65 eV"}, "hole barrier": {"bar": "missed, with an error in a change of substrate of 0.80 eV, against a bar of 0.40 and 1.71 for predicting no change", "least_change_taken_as_resolved": "0.8 eV"}}, "failed": {"a barrier's change between two metals on one substrate": "an error of 0.44 eV, against a bar of 0.40 and 0.38 for predicting no change", "work of separation": "an error in a change of 1.04 J/m², against a bar of 0.45 and 0.54 for predicting no change"}}, "known_limit": "Against measurements of liquid metals on crystals with a gap, this method's works of separation did worse than predicting no change. They are those of ideal, clean faces, and can be many times the measured ones, above all on diamond, SiC and nitrides.", "warnings": ["Nothing tests how far the two crystals would react in time, or whether this interface could be grown. Other faces, endings or oxygen contents can give very different values."], "caution": "Some of these results are doubtful; see the notes after them.", "substrate": {"formula": "ZrO2", "space_group": "Pca2_1", "lattice_lengths_A": [5.272, 5.064, 5.085], "face": "(100)", "cells_in_the_ending": 1, "outer_planes_before_relaxing": "O, O at 0.5 Å, Zr at 1.1 Å, Zr at 1.4 Å (the cut goes through a plane of O₂, and leaves it partly filled, with O)", "on_the_relaxed_bare_face": "each element's outermost atom lies at a depth of 0.0 Å for O and 0.9 Å for Zr", "hse06_gap_eV": 5.5, "r2scan_rvv10_gap_without_spin_orbit_coupling_eV": 4.39, "spin_orbit_coupling_included": true, "bare_ionisation_energy_eV": 8.54, "bare_electron_affinity_eV": 3.04}, "film": {"formula": "Hf", "space_group": "P6_3/mmc", "lattice_lengths_A": [3.183, 3.183, 5.022], "face": "(10-10)", "cells_in_the_ending": 1, "outer_planes_before_relaxing": "Hf, Hf at 0.9 Å, Hf at 2.8 Å", "note": "The lattice lengths are the unstrained crystal's, and the bare levels the strained film's.", "bare_work_function_eV": 3.92}, "fit": "5 cells of Hf(10-10) on 3 of ZrO₂(100), with [0001] along [010], in 77.3 Å² and 176 atoms; the film is strained by +0.8% and −4.1% in the plane and +1.6% along its normal", "values": {"electron_barrier_eV": 1.17, "hole_barrier_eV": 4.33, "work_of_separation_J_per_m2": 2.56, "shortest_distance_across_A": 2.1, "interface_dipole_eV": -0.29}, "standard_errors": {}, "definitions": {"electron_barrier_eV": "The substrate's conduction edge less the Fermi level.", "hole_barrier_eV": "The Fermi level less the substrate's valence edge.", "work_of_separation_J_per_m2": "The energy to part the interface into two relaxed slabs, with the film still strained.", "shortest_distance_across_A": "The shortest distance between an atom of the substrate and one of the film.", "interface_dipole_eV": "How far joining raises the film's levels against the substrate's, from where a common vacuum level puts them."}, "search": ["the learned potential PET-MAD, with D3's dispersion, relaxed 32 placings, and has a work of separation of 2.68 J/m² for this one", "ZrO₂ ends, before relaxing and in one cell of its face, in O, O at 0.5 Å, Zr at 1.1 Å, Zr at 1.4 Å (the cut goes through a plane of O₂, and leaves it partly filled, with O)", "Hf ends, before relaxing and in one cell of its face, in Hf, Hf at 0.9 Å, Hf at 2.8 Å"], "other_endings": [], "bonding": "shortest distance across 2.10 Å (Hf–O, the film's atom first); contacts within 1.17 times their covalent radii and 0.7 Å of both atoms' shortest: Hf–O 23.3 per nm² at 2.10–2.43 Å", "structure": {"cell_A": [[5.064, 0.0, 0.0], [0.0, 15.256, 0.0], [0.0, 0.0, 44.8]], "symbols": "O O Zr Zr O O O O Zr Zr O O O O Zr Zr O O O O Zr Zr O O O O Zr Zr O O O O Zr Zr O O O O Zr Zr O O O O Zr Zr O O O O Zr Zr O O O O Zr Zr O O O O Zr Zr O O O O Zr Zr O O O O Zr Zr O O O O Zr Zr O O O O Zr Zr O O O O Zr Zr O O O O Zr Zr O O O O Zr Zr O O O O Zr Zr O O O O Zr Zr O O O O Zr Zr O O Hf Hf Hf Hf Hf Hf Hf Hf Hf Hf Hf Hf Hf Hf Hf Hf Hf Hf Hf Hf Hf Hf Hf Hf Hf Hf Hf Hf Hf Hf Hf Hf Hf Hf Hf Hf Hf Hf Hf Hf Hf Hf Hf Hf Hf Hf Hf Hf Hf Hf", "substrate_atoms": 126, "positions_from_the_learned_potential_A": [[0.03, 3.84, 6.81], [2.51, 1.14, 6.99], [1.22, 2.55, 7.76], [3.83, 15.21, 7.92], [2.74, 3.48, 8.62], [0.1, 1.27, 8.87], [0.11, 3.8, 9.41], [2.77, 0.86, 9.74], [3.85, 2.54, 10.36], [1.19, 15.24, 10.64], [2.21, 3.31, 11.24], [4.89, 1.26, 11.66], [4.88, 3.8, 11.98], [2.17, 0.71, 12.45], [1.18, 2.55, 12.99], [3.88, 0.01, 13.31], [2.89, 3.25, 13.85], [0.19, 1.27, 14.37], [0.19, 3.81, 14.56], [2.89, 0.71, 15.09], [3.88, 2.55, 15.62], [1.18, 0.01, 15.95], [2.17, 3.25, 16.48], [4.87, 1.27, 17.01], [4.87, 3.81, 17.2], [2.17, 0.71, 17.72], [1.18, 2.55, 18.26], [3.88, 0.01, 18.58], [2.89, 3.25, 19.12], [0.17, 1.27, 19.69], [0.19, 3.81, 19.86], [2.86, 0.71, 20.44], [3.89, 2.53, 20.89], [1.15, 15.24, 21.23], [2.19, 3.21, 21.82], [4.9, 1.29, 22.33], [4.8, 3.79, 22.54], [2.1, 0.55, 23.2], [1.17, 2.53, 23.5], [4.0, 0.03, 23.92], [2.81, 3.6, 24.93], [0.25, 1.25, 25.1], [0.03, 8.92, 6.81], [2.51, 6.23, 6.99], [1.22, 7.64, 7.76], [3.83, 5.04, 7.92], [2.74, 8.57, 8.62], [0.1, 6.35, 8.87], [0.11, 8.89, 9.41], [2.77, 5.95, 9.74], [3.85, 7.63, 10.36], [1.19, 5.06, 10.64], [2.21, 8.4, 11.24], [4.89, 6.35, 11.66], [4.88, 8.89, 11.98], [2.17, 5.79, 12.45], [1.18, 7.64, 12.99], [3.88, 5.09, 13.31], [2.89, 8.34, 13.85], [0.19, 6.36, 14.37], [0.19, 8.9, 14.56], [2.89, 5.79, 15.09], [3.88, 7.64, 15.62], [1.18, 5.09, 15.95], [2.17, 8.34, 16.48], [4.87, 6.36, 17.01], [4.87, 8.9, 17.2], [2.17, 5.79, 17.72], [1.18, 7.64, 18.26], [3.88, 5.09, 18.58], [2.89, 8.34, 19.12], [0.17, 6.35, 19.65], [0.23, 8.92, 19.83], [2.84, 5.81, 20.46], [3.92, 7.64, 20.82], [1.17, 5.0, 21.22], [2.29, 8.52, 21.7], [4.91, 6.32, 22.22], [4.9, 8.85, 22.4], [2.06, 5.58, 23.33], [1.3, 7.58, 23.23], [4.06, 5.24, 23.9], [2.95, 8.1, 24.3], [0.28, 6.85, 24.97], [0.03, 14.01, 6.81], [2.51, 11.32, 6.99], [1.22, 12.73, 7.76], [3.83, 10.12, 7.92], [2.74, 13.66, 8.62], [0.1, 11.44, 8.87], [0.11, 13.97, 9.41], [2.77, 11.03, 9.74], [3.85, 12.71, 10.36], [1.19, 10.15, 10.64], [2.21, 13.48, 11.24], [4.89, 11.43, 11.66], [4.88, 13.97, 11.98], [2.17, 10.88, 12.45], [1.18, 12.72, 12.99], [3.88, 10.18, 13.31], [2.89, 13.42, 13.85], [0.19, 11.44, 14.37], [0.19, 13.98, 14.56], [2.89, 10.88, 15.09], [3.88, 12.72, 15.62], [1.18, 10.18, 15.95], [2.17, 13.42, 16.48], [4.87, 11.44, 17.01], [4.87, 13.98, 17.2], [2.17, 10.88, 17.72], [1.18, 12.72, 18.26], [3.88, 10.18, 18.58], [2.89, 13.42, 19.12], [0.14, 11.45, 19.67], [0.2, 13.99, 19.83], [2.83, 10.92, 20.42], [3.83, 12.74, 20.86], [1.12, 10.22, 21.19], [2.08, 13.39, 21.76], [4.83, 11.4, 22.29], [4.67, 14.0, 22.38], [2.12, 10.9, 23.48], [0.98, 12.75, 23.39], [3.9, 9.93, 23.91], [2.69, 13.29, 24.67], [4.79, 11.53, 25.02], [4.17, 13.04, 37.99], [1.64, 11.52, 37.02], [4.17, 11.52, 35.29], [1.63, 9.99, 34.23], [4.17, 13.04, 32.47], [1.63, 11.52, 31.44], [4.17, 11.53, 29.68], [1.68, 10.0, 28.67], [4.19, 13.15, 26.32], [1.71, 11.39, 25.82], [4.17, 0.84, 37.99], [1.64, 14.57, 37.02], [4.17, 14.57, 35.29], [1.63, 13.04, 34.23], [4.17, 0.84, 32.47], [1.63, 14.57, 31.44], [4.16, 14.55, 29.7], [1.65, 13.06, 28.42], [4.06, 0.74, 27.0], [1.53, 14.74, 25.71], [4.17, 3.89, 37.99], [1.64, 2.36, 37.02], [4.17, 2.37, 35.29], [1.63, 0.84, 34.23], [4.17, 3.89, 32.47], [1.63, 2.36, 31.44], [4.15, 2.37, 29.58], [1.6, 0.77, 28.79], [4.19, 3.97, 26.79], [1.66, 2.36, 26.34], [4.17, 6.94, 37.99], [1.64, 5.41, 37.02], [4.17, 5.42, 35.29], [1.63, 3.89, 34.23], [4.17, 6.94, 32.47], [1.63, 5.42, 31.44], [4.16, 5.44, 29.68], [1.66, 3.96, 28.71], [4.08, 6.92, 26.73], [1.57, 5.27, 25.69], [4.17, 9.99, 37.99], [1.64, 8.46, 37.02], [4.17, 8.47, 35.29], [1.63, 6.94, 34.23], [4.17, 9.99, 32.47], [1.63, 8.47, 31.44], [4.18, 8.47, 29.62], [1.58, 6.91, 28.6], [4.24, 10.16, 26.99], [1.64, 8.5, 26.0]], "relaxed_positions_A": [[0.03, 3.84, 6.81], [2.51, 1.14, 6.99], [1.22, 2.55, 7.76], [3.83, 15.21, 7.92], [2.74, 3.48, 8.62], [0.1, 1.27, 8.87], [0.11, 3.8, 9.41], [2.77, 0.86, 9.74], [3.85, 2.54, 10.36], [1.19, 15.24, 10.64], [2.21, 3.31, 11.24], [4.89, 1.26, 11.66], [4.88, 3.8, 11.98], [2.17, 0.71, 12.45], [1.18, 2.55, 12.99], [3.88, 0.01, 13.31], [2.89, 3.25, 13.85], [0.19, 1.27, 14.37], [0.19, 3.81, 14.56], [2.89, 0.71, 15.09], [3.88, 2.55, 15.62], [1.18, 0.01, 15.95], [2.17, 3.25, 16.48], [4.87, 1.27, 17.01], [4.87, 3.81, 17.2], [2.17, 0.71, 17.72], [1.18, 2.55, 18.26], [3.88, 0.01, 18.58], [2.89, 3.25, 19.12], [0.2, 1.28, 19.65], [0.2, 3.83, 19.83], [2.9, 0.72, 20.34], [3.9, 2.56, 20.88], [1.19, 15.33, 21.21], [2.16, 3.2, 21.73], [4.91, 1.3, 22.28], [4.74, 3.77, 22.51], [2.22, 0.76, 23.02], [1.17, 2.58, 23.43], [3.96, -0.01, 23.89], [2.8, 3.4, 24.88], [0.36, 1.04, 24.99], [0.03, 8.92, 6.81], [2.51, 6.23, 6.99], [1.22, 7.64, 7.76], [3.83, 5.04, 7.92], [2.74, 8.57, 8.62], [0.1, 6.35, 8.87], [0.11, 8.89, 9.41], [2.77, 5.95, 9.74], [3.85, 7.63, 10.36], [1.19, 5.06, 10.64], [2.21, 8.4, 11.24], [4.89, 6.35, 11.66], [4.88, 8.89, 11.98], [2.17, 5.79, 12.45], [1.18, 7.64, 12.99], [3.88, 5.09, 13.31], [2.89, 8.34, 13.85], [0.19, 6.36, 14.37], [0.19, 8.9, 14.56], [2.89, 5.79, 15.09], [3.88, 7.64, 15.62], [1.18, 5.09, 15.95], [2.17, 8.34, 16.48], [4.87, 6.36, 17.01], [4.87, 8.9, 17.2], [2.17, 5.79, 17.72], [1.18, 7.64, 18.26], [3.88, 5.09, 18.58], [2.89, 8.34, 19.12], [0.19, 6.38, 19.63], [0.22, 8.93, 19.85], [2.93, 5.68, 20.37], [3.82, 7.56, 20.9], [1.2, 5.07, 21.25], [2.53, 8.8, 22.1], [4.81, 6.28, 22.24], [5.0, 8.78, 22.44], [1.8, 5.19, 23.43], [1.35, 7.42, 23.18], [3.9, 5.2, 23.82], [3.01, 7.36, 24.49], [0.34, 6.66, 24.96], [0.03, 14.01, 6.81], [2.51, 11.32, 6.99], [1.22, 12.73, 7.76], [3.83, 10.12, 7.92], [2.74, 13.66, 8.62], [0.1, 11.44, 8.87], [0.11, 13.97, 9.41], [2.77, 11.03, 9.74], [3.85, 12.71, 10.36], [1.19, 10.15, 10.64], [2.21, 13.48, 11.24], [4.89, 11.43, 11.66], [4.88, 13.97, 11.98], [2.17, 10.88, 12.45], [1.18, 12.72, 12.99], [3.88, 10.18, 13.31], [2.89, 13.42, 13.85], [0.19, 11.44, 14.37], [0.19, 13.98, 14.56], [2.89, 10.88, 15.09], [3.88, 12.72, 15.62], [1.18, 10.18, 15.95], [2.17, 13.42, 16.48], [4.87, 11.44, 17.01], [4.87, 13.98, 17.2], [2.17, 10.88, 17.72], [1.18, 12.72, 18.26], [3.88, 10.18, 18.58], [2.89, 13.42, 19.12], [0.14, 11.45, 19.62], [0.23, 14.0, 19.81], [2.81, 10.94, 20.4], [3.9, 12.73, 20.85], [1.11, 10.17, 21.23], [2.21, 13.51, 21.74], [4.91, 11.44, 22.25], [4.78, 14.02, 22.35], [2.1, 11.0, 23.65], [1.14, 12.8, 23.3], [3.63, 9.56, 23.93], [2.79, 13.57, 24.5], [4.32, 11.13, 25.27], [4.08, 12.79, 37.97], [1.55, 11.26, 37.0], [4.08, 11.26, 35.28], [1.54, 9.74, 34.21], [4.08, 12.79, 32.46], [1.55, 11.26, 31.43], [4.08, 11.29, 29.66], [1.52, 9.76, 28.72], [4.03, 12.95, 26.3], [1.37, 10.98, 25.69], [4.08, 0.58, 37.97], [1.55, 14.31, 37.0], [4.08, 14.32, 35.28], [1.54, 12.79, 34.21], [4.08, 0.58, 32.46], [1.55, 14.31, 31.43], [4.09, 14.29, 29.65], [1.53, 12.74, 28.37], [4.17, 0.64, 27.03], [1.4, 14.48, 25.8], [4.08, 3.63, 37.97], [1.55, 2.11, 37.0], [4.08, 2.11, 35.28], [1.54, 0.58, 34.21], [4.08, 3.64, 32.46], [1.55, 2.11, 31.43], [4.06, 2.13, 29.64], [1.56, 0.54, 28.79], [4.1, 3.74, 26.68], [1.71, 2.12, 26.27], [4.08, 6.68, 37.97], [1.55, 5.16, 37.0], [4.08, 5.16, 35.28], [1.54, 3.64, 34.21], [4.08, 6.69, 32.46], [1.55, 5.16, 31.43], [4.08, 5.19, 29.63], [1.54, 3.68, 28.68], [4.01, 6.73, 26.61], [1.5, 5.06, 25.68], [4.08, 9.74, 37.97], [1.55, 8.21, 37.0], [4.08, 8.21, 35.28], [1.54, 6.69, 34.21], [4.08, 9.74, 32.46], [1.55, 8.21, 31.43], [4.07, 8.21, 29.64], [1.59, 6.68, 28.58], [4.0, 9.83, 27.05], [1.53, 8.24, 26.03]], "largest_force_eV_per_A": 0.063}, "notes_on_the_results": {"warnings": ["ZrO₂'s bare levels, and so the dipole, are those of its partly filled plane, and may be far from a real surface's. So may the line-up, where the crystals hardly bond.", "The crystals have begun to react or mix, and the values include that. These atoms have lost at least half of their shortest bonds to their own crystal, and are bonded to the other: 1 O of ZrO₂ (from Zr to Hf)."]}, "run_times": ["structure search with the learned potential PET-MAD and D3 (176 atoms): 266 s on 16 vCPUs (Intel Xeon).", "r²SCAN+rVV10 potentials and edges of a bulk crystal in our DFT code (12 atoms): 8 s on 16 vCPUs (Intel Xeon).", "HSE06 band edges of a bulk crystal in our DFT code (12 atoms): 8 s on 16 vCPUs (AMD EPYC).", "r²SCAN+rVV10 relaxation of a slab in our DFT code, 4 runs (50 to 176 atoms): 96 to 3,677 s each on 16 vCPUs (Intel Xeon).", "r²SCAN+rVV10 single point of a slab in our DFT code, 3 runs (50 to 176 atoms): 55 to 487 s each on 16 vCPUs (Intel Xeon)."]}